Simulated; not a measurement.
{"series": "Selective deposition: MoO₂Cl₂ [dichlorodioxomolybdenum] on a layer of HCOOH [formic acid] on each surface", "what_changes": "the surface", "about": "These values are gathered from the members' own records, and the series may have further members that aren't given here. A pair of members is compared in the methods that have both. The methods disagree on it if two put it in opposite orders, each by more than any stated margin, and it's otherwise too close to tell if one is within that margin. Signs are counted likewise. A percentage is null where the mean size is within the margin. Agreement between methods doesn't show that they're right.", "quantities": [{"quantity": "the whole precursor's adsorption energy on the full layer, in eV", "methods_and_checks": ["Plane-wave PAW DFT on slabs in the DFT code. Learned potentials proposed the structures, r²SCAN+rVV10 converged them, and any other method is a single point on those. Energies have no zero-point terms. Each member has the fastest of its searched reactions, by transition-state theory at 250 °C and 10 Pa, so the sort can change along the series. A product can fall back until its by-product leaves, or until a further step uses it up, which is assumed to take a second. An H atom that splits off an arriving molecule on a metal is assumed not to return. The layer is one packing in a small periodic cell, on an ideal slab, and a missing molecule repeats in every cell. A real layer has a range of gaps, and boundaries and dirt, and can spread aside to make room. A co-reactant can also change it, as by hydrolysing a silane's remaining ligands. So these numbers don't say whether a real film grows. No barrier in a layer has been checked against a measurement. Forty cases on layers were searched again, from another seed and with twice the effort. In r²SCAN+rVV10, 76 bound states moved by 0.06 eV on average (5% of the binding), and three were lower by 0.2 to 0.9 eV. 126 reactions' tops moved by 0.15 eV (13% of their mean distance from the gas's level): 12 were lower by 0.2 to 1.3 eV, and 14 higher by 0.2 to 1.0. So the fastest rate at 250 °C moved over a hundredfold on 17 of 75 faces. Both searches share their potentials and their rules for sites, and can miss the same path. These are calculated steps on ideal slabs, and no forecast of whether or where a film grows, even where the methods agree. A rule that we built on such steps called 22 of 50 published cases of selective deposition rightly (44%), where always saying “no selectivity” gets 25."], "members": [{"member": "amorphous Al₂O₃ with 7.2 OH per nm²", "r²SCAN+rVV10": -1.01, "rev-vdW-DF2": -0.83, "optB88-vdW": -1.07, "HSE06-D3(BJ)": -1.1, "ωB97M-V": -1.09}, {"member": "amorphous SiO₂ with 4.1 OH per nm²", "r²SCAN+rVV10": -0.96, "rev-vdW-DF2": -0.74, "optB88-vdW": -0.98, "HSE06-D3(BJ)": -1.0, "ωB97M-V": -1.0}, {"member": "amorphous Si₃N₄ with 4.3 NH₂ and 4.3 NH per nm²", "r²SCAN+rVV10": -0.99, "rev-vdW-DF2": -0.75, "optB88-vdW": -0.95, "HSE06-D3(BJ)": -1.09}, {"member": "bare Mo(110)", "note": "It's held by a transfer of charge, with no bond, and so this depends on its coverage.", "r²SCAN+rVV10": -0.75, "rev-vdW-DF2": -0.64, "optB88-vdW": -0.79}, {"member": "bare TiN(100)", "r²SCAN+rVV10": -0.6, "rev-vdW-DF2": -0.46, "optB88-vdW": -0.62}], "agreement": {"margin": 0.1, "all methods": {"on_each_member's_sign": {"agree": 5, "disagree": 0}, "on_each_pair's_order": {"agree": 6, "disagree": 0, "too_close_to_tell": 4}}, "rev-vdW-DF2 against r²SCAN+rVV10": {"on_each_member's_sign": {"agree": 5, "disagree": 0}, "on_each_pair's_order": {"agree": 6, "disagree": 0, "too_close_to_tell": 4}, "mean_difference": 0.178, "mean_absolute_difference_as_percent_of_the_mean_size": 20.6, "mean_absolute_difference_in_changes_between_members_as_percent_of_their_mean_size": 32.1}, "optB88-vdW against r²SCAN+rVV10": {"on_each_member's_sign": {"agree": 5, "disagree": 0}, "on_each_pair's_order": {"agree": 7, "disagree": 0, "too_close_to_tell": 3}, "mean_difference": -0.02, "mean_absolute_difference_as_percent_of_the_mean_size": 4.2, "mean_absolute_difference_in_changes_between_members_as_percent_of_their_mean_size": 20.8}, "HSE06-D3(BJ) against r²SCAN+rVV10": {"on_each_member's_sign": {"agree": 3, "disagree": 0}, "on_each_pair's_order": {"agree": 0, "disagree": 0, "too_close_to_tell": 3}, "mean_difference": -0.0767, "mean_absolute_difference_as_percent_of_the_mean_size": 7.8, "mean_absolute_difference_in_changes_between_members_as_percent_of_their_mean_size": null}, "ωB97M-V against r²SCAN+rVV10": {"on_each_member's_sign": {"agree": 2, "disagree": 0}, "on_each_pair's_order": {"agree": 0, "disagree": 0, "too_close_to_tell": 1}, "mean_difference": -0.06, "mean_absolute_difference_as_percent_of_the_mean_size": 6.1, "mean_absolute_difference_in_changes_between_members_as_percent_of_their_mean_size": null}}}, {"quantity": "the energy of the fastest reaction's top on the full layer, from the reactants, in eV"}, {"quantity": "the whole precursor's adsorption energy on the layer with one molecule missing, in eV", "methods_and_checks": ["Plane-wave PAW DFT on slabs in the DFT code. Learned potentials proposed the structures, r²SCAN+rVV10 converged them, and any other method is a single point on those. Energies have no zero-point terms. Each member has the fastest of its searched reactions, by transition-state theory at 250 °C and 10 Pa, so the sort can change along the series. A product can fall back until its by-product leaves, or until a further step uses it up, which is assumed to take a second. An H atom that splits off an arriving molecule on a metal is assumed not to return. The layer is one packing in a small periodic cell, on an ideal slab, and a missing molecule repeats in every cell. A real layer has a range of gaps, and boundaries and dirt, and can spread aside to make room. A co-reactant can also change it, as by hydrolysing a silane's remaining ligands. So these numbers don't say whether a real film grows. No barrier in a layer has been checked against a measurement. Forty cases on layers were searched again, from another seed and with twice the effort. In r²SCAN+rVV10, 76 bound states moved by 0.06 eV on average (5% of the binding), and three were lower by 0.2 to 0.9 eV. 126 reactions' tops moved by 0.15 eV (13% of their mean distance from the gas's level): 12 were lower by 0.2 to 1.3 eV, and 14 higher by 0.2 to 1.0. So the fastest rate at 250 °C moved over a hundredfold on 17 of 75 faces. Both searches share their potentials and their rules for sites, and can miss the same path. These are calculated steps on ideal slabs, and no forecast of whether or where a film grows, even where the methods agree. A rule that we built on such steps called 22 of 50 published cases of selective deposition rightly (44%), where always saying “no selectivity” gets 25."], "members": [{"member": "amorphous Al₂O₃ with 7.2 OH per nm²", "r²SCAN+rVV10": -0.91, "rev-vdW-DF2": -0.73, "optB88-vdW": -0.94, "HSE06-D3(BJ)": -0.96, "ωB97M-V": -0.88}, {"member": "amorphous SiO₂ with 4.1 OH per nm²", "r²SCAN+rVV10": -1.03, "rev-vdW-DF2": -0.86, "optB88-vdW": -1.07, "HSE06-D3(BJ)": -1.12, "ωB97M-V": -1.06}, {"member": "amorphous Si₃N₄ with 4.3 NH₂ and 4.3 NH per nm²", "r²SCAN+rVV10": -1.15, "rev-vdW-DF2": -0.9, "optB88-vdW": -1.09, "HSE06-D3(BJ)": -1.25, "ωB97M-V": -1.25}, {"member": "bare Mo(110)", "r²SCAN+rVV10": -2.23, "rev-vdW-DF2": -1.71, "optB88-vdW": -1.92}, {"member": "bare TiN(100)", "r²SCAN+rVV10": -2.42, "rev-vdW-DF2": -1.59, "optB88-vdW": -1.92}], "agreement": {"margin": 0.1, "all methods": {"on_each_member's_sign": {"agree": 5, "disagree": 0}, "on_each_pair's_order": {"agree": 8, "disagree": 1, "too_close_to_tell": 1}}, "rev-vdW-DF2 against r²SCAN+rVV10": {"on_each_member's_sign": {"agree": 5, "disagree": 0}, "on_each_pair's_order": {"agree": 8, "disagree": 1, "too_close_to_tell": 1}, "mean_difference": 0.39, "mean_absolute_difference_as_percent_of_the_mean_size": 25.2, "mean_absolute_difference_in_changes_between_members_as_percent_of_their_mean_size": 39.3}, "optB88-vdW against r²SCAN+rVV10": {"on_each_member's_sign": {"agree": 5, "disagree": 0}, "on_each_pair's_order": {"agree": 8, "disagree": 0, "too_close_to_tell": 2}, "mean_difference": 0.16, "mean_absolute_difference_as_percent_of_the_mean_size": 12.1, "mean_absolute_difference_in_changes_between_members_as_percent_of_their_mean_size": 33.6}, "HSE06-D3(BJ) against r²SCAN+rVV10": {"on_each_member's_sign": {"agree": 3, "disagree": 0}, "on_each_pair's_order": {"agree": 3, "disagree": 0}, "mean_difference": -0.08, "mean_absolute_difference_as_percent_of_the_mean_size": 7.8, "mean_absolute_difference_in_changes_between_members_as_percent_of_their_mean_size": 20.8}, "ωB97M-V against r²SCAN+rVV10": {"on_each_member's_sign": {"agree": 3, "disagree": 0}, "on_each_pair's_order": {"agree": 3, "disagree": 0}, "mean_difference": -0.0333, "mean_absolute_difference_as_percent_of_the_mean_size": 5.2, "mean_absolute_difference_in_changes_between_members_as_percent_of_their_mean_size": 54.2}}}, {"quantity": "the energy of the fastest reaction's top on the layer with one molecule missing, from the reactants, in eV"}]}